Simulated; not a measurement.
{"material": "amorphous Sb₁₉Ge₁₇Ga₁₄S₅₀", "family": "chalcogenide glasses", "design": {"Ge": 17, "As": 0, "Sb": 19, "Si": 0, "Ga": 14, "chalcogens": {"S": 100}}, "nominal_atomic_percent": {"Sb": 19, "Ge": 17, "Ga": 14, "S": 50.0}, "method": "One small cell of this glass, which a learned potential quenched from the melt. r²SCAN-D3 in the DFT code relaxed the atoms without spin, in a cell whose volume the potential had set, and HSE06 was run on the result. A gap lies between a cell's highest filled and lowest empty levels at Γ. The gap without tail states leaves about four orbitals per hundred atoms out of each band. The formation energy is from the elements' crystals, with no correction. The quench is many orders of magnitude faster than any real melt's, and the glass has no hydrogen or pores, so a deposited film may be denser or lighter. This composition may crystallise or unmix when it is really melted. In tests r²SCAN-D3 lowered the potential's resting cells by 20 to 75 meV/atom, so the potential's structures are approximate.", "check_against_measurements": "None of these values has been checked against measurements.", "atoms_in_the_cell": {"Ga": 11, "Ge": 13, "S": 39, "Sb": 15}, "shows_crystalline_order": false, "formation_energy_ev_per_atom": -0.336, "r2scan_gap_ev": 1.177, "r2scan_gap_without_tail_states_ev": 1.693, "hse06_gap_ev": 1.55, "hse06_gap_without_tail_states_ev": 2.105, "relaxation": {"converged": true, "steps": 27, "energy_change_ev": -2.651, "largest_force_left_ev_per_angstrom": 0.065}, "structure_from_the_learned_potential": {"cubic_cell_side_angstrom": 12.575, "positions_angstrom": {"Ga": [[5.282, 12.532, 5.249], [6.826, 12.089, 1.688], [2.709, 1.145, 7.135], [9.576, 0.912, 7.836], [1.893, 8.626, 12.296], [8.324, 2.02, 4.28], [10.158, 4.888, 3.064], [0.576, 5.412, 0.461], [11.774, 1.869, 5.48], [2.065, 10.447, 5.912], [9.107, 10.282, 9.841]], "Ge": [[8.59, 10.118, 6.006], [7.186, 5.06, 9.646], [1.45, 2.282, 12.213], [11.891, 7.643, 4.253], [1.713, 4.288, 7.902], [11.289, 1.713, 0.91], [9.579, 11.108, 3.852], [4.701, 4.394, 4.47], [10.397, 5.314, 6.779], [5.343, 10.508, 8.303], [11.871, 10.171, 3.695], [4.492, 9.27, 2.571], [4.684, 7.008, 1.115]], "S": [[6.92, 10.854, 10.276], [8.051, 2.062, 6.543], [10.289, 0.869, 3.91], [2.077, 9.137, 1.999], [6.885, 6.882, 0.378], [1.903, 10.577, 11.139], [3.665, 11.146, 4.376], [4.79, 1.676, 6.562], [3.688, 7.365, 11.691], [8.458, 10.547, 1.994], [1.763, 5.8, 2.328], [0.917, 2.081, 1.843], [11.186, 4.214, 1.045], [10.727, 10.705, 11.358], [12.571, 11.262, 5.49], [10.798, 7.525, 6.363], [11.662, 1.663, 7.676], [1.551, 1.796, 5.116], [1.906, 4.337, 11.57], [9.887, 11.083, 7.77], [4.978, 6.687, 4.615], [6.381, 0.96, 3.458], [12.549, 7.391, 11.89], [3.3, 1.093, 12.03], [3.353, 5.692, 8.504], [5.767, 8.189, 7.739], [5.677, 3.738, 10.745], [6.785, 11.452, 6.616], [11.353, 4.195, 4.976], [8.961, 7.928, 9.838], [8.075, 4.05, 3.325], [10.049, 7.136, 2.912], [4.918, 10.96, 0.942], [12.142, 1.622, 11.26], [8.944, 1.384, 9.936], [2.452, 11.563, 7.852], [2.243, 2.399, 8.942], [2.044, 8.196, 6.195], [7.394, 1.111, 0.063]], "Sb": [[6.968, 3.705, 0.358], [6.426, 7.535, 10.443], [9.525, 7.18, 12.3], [7.721, 4.821, 6.986], [2.026, 4.269, 5.222], [7.042, 7.444, 5.745], [9.287, 4.471, 11.249], [11.842, 4.801, 8.97], [12.254, 7.713, 9.166], [12.506, 10.793, 9.674], [3.83, 4.544, 1.83], [6.612, 0.853, 10.23], [3.111, 0.207, 1.773], [0.703, 11.13, 1.504], [2.537, 7.987, 8.609]]}}, "structure_relaxed_by_dft": {"cubic_cell_side_angstrom": 12.575, "positions_angstrom": {"Ga": [[5.354, 0.214, 5.215], [6.947, 11.868, 1.676], [2.787, 1.561, 6.865], [9.611, 0.933, 8.004], [1.769, 8.293, 12.287], [8.525, 2.047, 4.474], [10.096, 4.91, 3.175], [0.427, 4.993, 0.539], [12.04, 0.997, 5.654], [2.309, 10.867, 5.895], [9.11, 10.311, 9.935]], "Ge": [[8.351, 10.286, 6.184], [7.419, 5.175, 9.591], [1.552, 1.942, 12.043], [12.21, 7.599, 4.169], [1.562, 4.536, 7.83], [11.276, 1.428, 0.912], [9.676, 11.194, 3.996], [4.032, 4.228, 4.54], [10.264, 5.433, 6.78], [5.256, 10.601, 8.642], [11.995, 10.228, 3.822], [4.255, 8.872, 2.735], [4.597, 6.822, 1.136]], "S": [[6.999, 10.844, 10.515], [8.13, 1.982, 6.681], [10.483, 0.924, 3.901], [1.945, 8.846, 1.933], [6.846, 6.674, 0.442], [1.8, 10.147, 10.985], [3.688, 11.615, 4.283], [4.794, 2.337, 5.954], [3.552, 7.058, 11.676], [8.812, 10.667, 1.987], [1.791, 5.53, 2.216], [0.946, 1.804, 1.646], [11.029, 3.96, 1.215], [10.652, 10.627, 11.557], [0.031, 11.293, 5.757], [10.824, 7.679, 6.312], [11.693, 1.681, 7.718], [1.44, 2.008, 4.995], [1.663, 4.065, 11.479], [9.814, 11.139, 7.885], [5.058, 6.26, 4.583], [6.784, 0.698, 3.539], [12.397, 6.996, 11.997], [3.282, 0.667, 11.709], [3.179, 6.006, 8.281], [5.736, 8.32, 7.982], [5.953, 3.764, 10.597], [6.502, 11.683, 6.882], [11.111, 4.189, 5.089], [9.012, 7.982, 9.892], [8.051, 3.975, 3.389], [10.198, 7.127, 2.871], [5.013, 10.69, 1.098], [12.219, 1.203, 11.12], [9.086, 1.392, 10.159], [2.8, 12.039, 7.736], [2.434, 2.711, 8.719], [2.273, 8.62, 5.687], [6.916, 1.117, 0.27]], "Sb": [[7.009, 4.112, 0.307], [6.483, 7.572, 10.39], [9.84, 7.397, 12.391], [7.597, 4.961, 6.86], [1.39, 4.551, 5.17], [6.766, 7.555, 5.821], [9.463, 4.618, 11.316], [11.777, 5.112, 8.978], [12.046, 7.928, 8.557], [12.437, 11.339, 10.09], [3.872, 4.228, 1.751], [6.712, 0.888, 10.416], [3.373, 0.016, 1.66], [0.859, 11.095, 1.621], [2.372, 8.276, 8.116]]}}, "run_times": ["a learned potential's quench at 0.5 K/ps in LAMMPS, 4 melts to a run, 4 runs (400 atoms): 8,213 to 8,351 s each on 4 vCPUs (AMD EPYC).", "a learned potential's quench of 6 small cells in LAMMPS (80 atoms): 334 s on 4 vCPUs (AMD EPYC).", "r²SCAN-D3 relaxation, 6 runs (78 to 80 atoms): 86 to 287 s each on 16 vCPUs (AMD EPYC, Intel Xeon).", "r²SCAN-D3 single point, 6 runs (78 to 80 atoms): 7 to 19 s each on 16 vCPUs (AMD EPYC, Intel Xeon).", "HSE06 single point, 6 runs (78 to 80 atoms): 17 to 60 s each on 16 vCPUs (AMD EPYC, Intel Xeon)."]}